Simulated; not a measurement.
{"material": "P6₃/mmc NiAs(10-10) on P4₂/nmc ZrO₂(100)", "family": "metals on semiconductors and insulators", "design": {"substrate": "ZrO2 P4_2/nmc", "film": "NiAs", "fit": 1}, "method": "One abrupt interface between two stoichiometric slabs in vacuum, at 0 K, with the film strained to the substrate. Indices are on the axes of each space group's standard setting. Each crystal was relaxed beforehand in r²SCAN+rVV10 in VASP. The learned potential PET-MAD ranked its faces and endings, and with D3 chose the arrangement, and but for magnetic metals and some other magnets set the film's thinning and inner displacements and each slab's far face, which DFT holds as they are. r²SCAN+rVV10 in our DFT code (PAW, 480 eV, dipole correction) relaxed up to 6 Å on each side of the interface, and the same atoms of each slab alone, for up to three pairs of endings. The values are those of the pair with the highest work of separation less the cost of its two cuts, which is the potential's less what the bare slabs gain in DFT. Band edges are those of the unstrained bulk crystals in HSE06, plus any spin–orbit shift from r²SCAN in VASP, lined up by the atoms' potentials in each slab's middle, and followed to the interface along any field there.", "check_against_measurements": {"summary": "The barriers were compared with published measurements on 249 pairs, whatever face was measured and with a pair's two barriers related by its measured gap, and were 0.45 eV off for electrons and 0.53 for holes (root mean square), with the largest misses on wide gaps. Their differences between two substrates under one metal beat predicting none, though for electrons only narrowly without the gaps of over 5 eV, but those between two metals on one substrate didn't: they were 0.44 eV off against 0.38, though 70% of those measured at 0.2 eV or more had the right sign. The works were compared with those of 62 pairs, mostly from liquid drops on ceramics or glass and then raised by 28% (the median by which the solid metals' calculated surface energies exceed their liquids' measured surface tensions), and were 0.76 J/m² too high on average, most of all on nitrides, SiC and diamond, and their differences were worse than predicting none (1.04 against 0.54 J/m²). The dipole is unchecked. Where two metals' barriers were calculated to differ by 0.65 eV or more, the measured difference was typically a third of that, so a ranking of metals is the calculation's, and may not hold in real contacts. The 25 electron barriers that were calculated at 0.6 eV or less, with 1.5 eV or more for holes, were 0.5 eV too low on average. About a fifth of the library was added after this comparison: most of its magnets, ordered alloys and semimetals, every crystal of over 24 atoms, and those with Pr, Nd or a noble gas. Eleven electron barriers with those metals, seven of them Cr's, were then 0.77 eV off, or 0.43 without Cr on BN, which was 2.2 eV too low. Three more were stopped unfinished.", "properties": {"electron barrier": {"bar": "missed, with an error in a change of substrate of 0.63 eV, against a bar of 0.40 and 1.31 for predicting no change", "least_change_taken_as_resolved": "0.65 eV"}, "hole barrier": {"bar": "missed, with an error in a change of substrate of 0.80 eV, against a bar of 0.40 and 1.71 for predicting no change", "least_change_taken_as_resolved": "0.8 eV"}}, "failed": {"a barrier's change between two metals on one substrate": "an error of 0.44 eV, against a bar of 0.40 and 0.38 for predicting no change", "work of separation": "an error in a change of 1.04 J/m², against a bar of 0.45 and 0.54 for predicting no change"}}, "known_limit": "Against measurements of liquid metals on crystals with a gap, this method's works of separation did worse than predicting no change. They are those of ideal, clean faces, and can be many times the measured ones, above all on diamond, SiC and nitrides.", "warnings": ["Nothing tests how far the two crystals would react in time, or whether this interface could be grown. Other faces, endings or oxygen contents can give very different values."], "substrate": {"formula": "ZrO2", "space_group": "P4_2/nmc", "lattice_lengths_A": [3.596, 3.596, 5.201], "face": "(100)", "cells_in_the_ending": 1, "outer_planes_before_relaxing": "ZrO₂, ZrO₂ at 1.8 Å", "on_the_relaxed_bare_face": "each element's outermost atom lies at a depth of 0.0 Å for O and 0.3 Å for Zr", "hse06_gap_eV": 5.69, "r2scan_rvv10_gap_without_spin_orbit_coupling_eV": 4.58, "spin_orbit_coupling_included": true, "bare_ionisation_energy_eV": 7.11, "bare_electron_affinity_eV": 1.42}, "film": {"formula": "NiAs", "space_group": "P6_3/mmc", "lattice_lengths_A": [3.593, 3.593, 4.999], "face": "(10-10)", "cells_in_the_ending": 1, "outer_planes_before_relaxing": "As, Ni₂ at 1.0 Å, As at 2.1 Å", "on_the_relaxed_bare_face": "each element's outermost atom lies at a depth of 0.0 Å for As and 1.1 Å for Ni", "note": "The lattice lengths are the unstrained crystal's, and the bare levels the strained film's.", "bare_work_function_eV": 5.13}, "fit": "1 cell of NiAs(10-10) on 1 of ZrO₂(100), with [1-210] along [010], in 18.7 Å² and 49 atoms; the film is strained by +4.0% and +0.1% in the plane and −1.9% along its normal", "values": {"electron_barrier_eV": 1.5, "hole_barrier_eV": 4.2, "work_of_separation_J_per_m2": 0.72, "shortest_distance_across_A": 1.89, "interface_dipole_eV": 2.22}, "standard_errors": {}, "definitions": {"electron_barrier_eV": "The substrate's conduction edge less the Fermi level.", "hole_barrier_eV": "The Fermi level less the substrate's valence edge.", "work_of_separation_J_per_m2": "The energy to part the interface into two relaxed slabs, with the film still strained.", "shortest_distance_across_A": "The shortest distance between an atom of the substrate and one of the film.", "interface_dipole_eV": "How far joining raises the film's levels against the substrate's, from where a common vacuum level puts them."}, "search": ["the learned potential PET-MAD, with D3's dispersion, relaxed 32 placings, and has a work of separation of 1.09 J/m² for this one", "ZrO₂ ends, before relaxing and in one cell of its face, in ZrO₂, ZrO₂ at 1.8 Å", "NiAs ends, before relaxing and in one cell of its face, in As, Ni₂ at 1.0 Å, As at 2.1 Å"], "other_endings": [], "bonding": "shortest distance across 1.89 Å (As–O, the film's atom first); contacts within 1.17 times their covalent radii and 0.7 Å of both atoms' shortest: As–O 5.3 per nm² at 1.89 Å, Ni–Zr 5.3 per nm² at 2.86 Å", "structure": {"cell_A": [[3.596, 0.0, 0.0], [0.0, 5.201, 0.0], [0.0, 0.0, 44.8]], "symbols": "Zr O O Zr O O Zr O O Zr O O Zr O O Zr O O Zr O O Zr O O Zr O O Zr O O Zr O O As Ni Ni As As Ni Ni As As Ni Ni As As Ni Ni As", "substrate_atoms": 33, "positions_from_the_learned_potential_A": [[3.6, 2.11, 7.37], [1.8, 0.98, 7.03], [1.8, 3.43, 7.08], [1.8, 4.76, 8.63], [0.0, 0.75, 8.89], [3.59, 3.39, 8.92], [0.0, 2.55, 10.86], [1.8, 1.6, 10.85], [1.8, 4.19, 10.7], [1.8, 0.0, 12.54], [0.0, 1.04, 12.54], [0.0, 3.64, 12.54], [0.0, 2.6, 14.34], [1.8, 1.56, 14.34], [1.8, 4.16, 14.34], [1.8, 0.0, 16.14], [0.0, 1.04, 16.14], [0.0, 3.64, 16.14], [0.0, 2.6, 17.93], [1.8, 1.56, 17.93], [1.8, 4.16, 17.93], [1.8, 0.0, 19.73], [0.0, 1.04, 19.73], [0.0, 3.64, 19.73], [0.01, 2.58, 21.47], [1.8, 1.54, 21.55], [1.79, 4.14, 21.53], [1.8, 5.14, 23.35], [0.0, 0.97, 23.31], [3.59, 3.59, 23.33], [0.0, 2.42, 25.0], [1.8, 1.46, 24.99], [1.79, 4.01, 25.14], [3.59, 1.67, 37.77], [1.79, 2.91, 36.73], [1.79, 0.43, 36.73], [3.59, 4.27, 36.0], [1.79, 1.67, 34.77], [3.59, 2.99, 33.85], [3.59, 0.36, 33.85], [1.79, 4.27, 32.86], [3.59, 1.67, 31.81], [1.79, 2.98, 30.83], [1.79, 0.38, 30.82], [3.59, 4.28, 29.88], [1.79, 1.71, 28.75], [3.59, 2.99, 27.79], [3.59, 0.41, 27.88], [1.79, 4.3, 26.99]], "relaxed_positions_A": [[3.6, 2.11, 7.37], [1.8, 0.98, 7.03], [1.8, 3.43, 7.08], [1.8, 4.76, 8.63], [0.0, 0.75, 8.89], [3.59, 3.39, 8.92], [0.0, 2.55, 10.86], [1.8, 1.6, 10.85], [1.8, 4.19, 10.7], [1.8, 0.0, 12.54], [0.0, 1.04, 12.54], [0.0, 3.64, 12.54], [0.0, 2.6, 14.34], [1.8, 1.56, 14.34], [1.8, 4.16, 14.34], [1.8, 0.0, 16.14], [0.0, 1.04, 16.14], [0.0, 3.64, 16.14], [0.0, 2.6, 17.93], [1.8, 1.56, 17.93], [1.8, 4.16, 17.93], [1.8, 0.0, 19.73], [0.0, 1.04, 19.73], [0.0, 3.64, 19.73], [0.0, 2.58, 21.5], [1.8, 1.56, 21.51], [1.8, 4.16, 21.53], [1.8, 5.14, 23.38], [0.0, 0.98, 23.28], [3.59, 3.6, 23.34], [0.0, 2.42, 25.02], [1.8, 1.44, 24.99], [1.8, 3.99, 25.16], [3.59, 1.7, 37.83], [1.79, 2.95, 36.79], [1.79, 0.46, 36.79], [3.59, 4.31, 36.06], [1.8, 1.71, 34.83], [3.59, 3.02, 33.92], [3.6, 0.39, 33.92], [1.8, 4.31, 32.92], [3.59, 1.71, 31.88], [1.8, 3.0, 30.9], [1.8, 0.41, 30.88], [3.59, 4.3, 29.91], [1.8, 1.75, 28.78], [3.59, 3.02, 27.81], [3.59, 0.44, 27.91], [1.8, 4.33, 27.02]], "largest_force_eV_per_A": 0.015}, "run_times": ["structure search with the learned potential PET-MAD and D3 (49 atoms): 127 s on 16 vCPUs (AMD EPYC).", "r²SCAN+rVV10 potentials and edges of a bulk crystal in our DFT code (6 atoms): 4 s on 16 vCPUs (AMD EPYC).", "HSE06 band edges of a bulk crystal in our DFT code (6 atoms): 6 s on 16 vCPUs (AMD EPYC).", "r²SCAN+rVV10 relaxation of a slab in our DFT code, 3 runs (16 to 49 atoms): 51 to 145 s each on 16 vCPUs (Intel Xeon).", "r²SCAN+rVV10 single point of a slab in our DFT code, 3 runs (16 to 49 atoms): 26 to 114 s each on 16 vCPUs (Intel Xeon)."]}